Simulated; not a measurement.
{"formula": "Fe6GaGe", "space_group": "P4/mmm", "property": "magnetic ground state among collinear orders", "method": {"name": "r²SCAN", "program": "dft", "known_error": "On metals of V to Ni other than oxides and halides in our tests, it told rightly whether a magnet has a net moment or is an antiferromagnet in 82 of 96, made strong magnets' net moments 14% too large on average, and gave moments to 13 of 22 that have no magnetic order. Its competing phases and elements may have used one too. Put on one zero, their energies agreed within 0.13 meV per atom in nine of ten, but about one magnetic run in fifty ended in another state."}, "notes": ["The moments are spins alone, and a site's is that within a sphere whose radius is about 0.4 of its atom's shortest bond.", "A label such as Fe1 counts that element's sites, in the structure's order.", "The polarisation is averaged over about 0.1 eV.", "Moments that are too large can reverse the polarisation's sign, as they do in iron.", "In our tests r²SCAN made most magnetic metals' net moments too large, a few by over half. A weak moment can be several times too large, and even a large one may not be real."], "caution": "Some of these results are doubtful; see the notes after them.", "values": {"magnetic_order": "ferromagnetic", "kind_of_order_is_decided_in_this_method": true, "net_moment_μB_per_formula_unit": 14.79, "magnetisation_T": 1.78, "site_moments_μB": {"Fe1": 2.65, "Fe2": 2.6, "Fe3": 2.63, "Ga": -0.17, "Ge": -0.16}, "spin_polarisation_at_fermi_level_percent": 20, "list_of_orders": [{"order": "parallel spins", "energy_meV_per_magnetic_atom": 0}, {"order": "spins opposed in half of the Fe2–Fe3 pairs at 2.58 Å, none of the Fe1–Fe3 pairs at 2.58 Å and none of the Fe3–Fe3 pairs at 2.58 Å", "energy_meV_per_magnetic_atom": 82}, {"order": "spins opposed in all of the Fe2–Fe3 pairs at 2.58 Å, none of the Fe1–Fe3 pairs at 2.58 Å and none of the Fe3–Fe3 pairs at 2.58 Å", "energy_meV_per_magnetic_atom": 145}]}, "structure": {"cell": {"a": 3.649, "c": 7.276}, "sites": [["Fe", "1a", 0, 0, 0], ["Fe", "1b", 0, 0, 0.5], ["Fe", "4i", 0, 0.5, 0.2503], ["Ga", "1c", 0.5, 0.5, 0], ["Ge", "1d", 0.5, 0.5, 0.5]], "relaxed_in": "r²SCAN", "starting_structure": "a guess, made by putting other elements into another crystal's structure, and relaxing or resizing it with learned potentials"}, "ground_state": {"method": "r²SCAN", "program": "dft", "energy_above_hull_meV_per_atom": 0}, "notes_on_the_results": {"notes": ["By their coarse meshes of k-points, the list's energies can be several meV off.", "Learned potentials relaxed some other structures of this formula and put them higher, and DFT didn't calculate them, so one may still be lower.", "This is the lowest state found from 16 collinear starts. The list's distances and energies, per Fe, are from rougher runs with fewer k-points, on the structure relaxed from parallel spins. With the two compared states relaxed and with the full k-points, the best other state of short period lies 119 meV per Fe higher. An order that turns over less often, as with two layers up and two down, lies closer to parallel spins, at +73 meV per Fe with the full k-points, but isn't counted as the best other state. The list leaves out further states, from +169 up."]}}